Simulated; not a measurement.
{"formula": "La4GeSb2", "space_group": "I-42d", "property": "magnetic ordering temperature, exchange couplings and magnons", "method": {"name": "r²SCAN linear response, with a classical Monte Carlo", "program": "The DFT code and UppASD 6.0.2"}, "notes": ["The spins are turned slightly, with all the electrons free to relax, and the energy is mapped on E = −Σ J e·e over pairs of unit vectors, so a positive J favours parallel spins.", "The model leaves out anisotropy, which can hold a collinear order against a small gain.", "The Curie–Weiss temperature is much rougher than an ordering temperature, and can have the wrong sign where couplings compete.", "A coupling's neighbours are the number of such pairs that an atom of its first site has, on average.", "The values leave out spin–orbit coupling."], "caution": "Some of these results are doubtful; see the notes after them.", "structure": {"cell": {"a": 9.523, "c": 9.704}, "sites": [["La", "16e", 0.0692, 0.1907, 0.298], ["Ge", "4a", 0, 0, 0], ["Sb", "8d", 0.3834, 0.25, 0.125]], "relaxed_in": "r²SCAN+rVV10", "starting_structure": "a guess, made by putting other elements into another crystal's structure, and relaxing or resizing it with learned potentials"}, "values": {"curie_temperature_K": null, "mean_field_temperature_K": null, "curie_weiss_temperature_K": 133, "model_keeps_the_order": false, "magnon_bandwidth_meV": null, "mean_spins_with_what_they_induce_μB": {"La": 0.35}, "chief_couplings": [{"pair": "La–La", "distance_Å": 3.54, "neighbours": 1, "J_meV": 6.0}, {"pair": "La–La", "distance_Å": 3.75, "neighbours": 1, "J_meV": 8.5}, {"pair": "La–La", "distance_Å": 3.86, "neighbours": 1, "J_meV": 1.9}, {"pair": "La–La", "distance_Å": 4.15, "neighbours": 2, "J_meV": 2.4}, {"pair": "La–La", "distance_Å": 4.37, "neighbours": 2, "J_meV": 4.0}, {"pair": "La–La", "distance_Å": 4.5, "neighbours": 2, "J_meV": 3.9}]}, "ground_state": {"method": "r²SCAN+rVV10", "program": "dft", "energy_above_hull_meV_per_atom": 7, "magnetic_order": "ferromagnetic", "kind_of_order_is_decided_in_this_method": false}, "notes_on_the_results": {"notes": ["No d or f shell in it has a moment of over 0.25 μB, so the model takes the atoms with the largest moments for its spins. Such moments needn't act as rigid spins, so its temperatures may be far off.", "In this calculation it is a metal.", "All of one atom's couplings add up to: La +34.4 meV. The model fades them out between 12 and 24 Å, and each sum is of the faded ones, though the chief couplings are given whole.", "Cooled in UppASD, the model ends in a spiral with a period of about 24 Å, 2.0 meV per spin below this order. That gain is 10.4% of the cooled state's energy. In that state the La–La pairs at 4.50 Å that are parallel in this order have a mean cosine of +0.79, and the La–La pairs at 9.52 Å that are parallel in this order have a mean cosine of −0.22.", "In a classical Monte Carlo (UppASD) the cooled state orders at 90 K, against 148 K in mean field. Since that state isn't the collinear order that was calculated, neither of its temperatures is given as a value. Couplings from small turns may not hold so far from the calculated order, so they suggest only that turning some spins would lower it. Moments this small change their size as they turn, which the model leaves out, so the temperatures may be wrong by a factor of two or more.", "The response is on a k-mesh of 216 points, with a smearing of 0.1 eV.", "A metal's distant couplings converge slowly. In our test on 142 metals of up to 16 atoms, by the force theorem, a k-mesh 1.5 times as fine, with the couplings faded out by 36 Å, changed the mean-field temperature by a median 1%. It changed those stiffnesses and magnon speeds that we would give as values by a median 3%, and one in ten by over 14%, and it reversed the order's stability against small turns in 9 of the metals.", "The remaining notes are on the crystal's structure and ground state.", "The magnetic order is undecided, since the lowest states are too close to rank with confidence. DFT often gives a metal weak moments that the real one lacks, so this one's may not be real."]}, "run_times": {"this_property": ["r²SCAN single point (14 atoms, 32 k-points, spin-polarised, light settings): 32 s on 4 vCPUs (AMD EPYC).", "r²SCAN single point with exchange couplings (14 atoms, 6×6×6 k-mesh, spin-polarised): 14 min on 60 vCPUs (Intel Xeon).", "UppASD, classical Heisenberg Monte Carlo temperature scan with the model's ground state (8 spins and 4,188 couplings per cell, supercells of some thousands of spins): 6.5 min on 2 vCPUs (AMD EPYC).", "Together these used 14 vCPU-hours."]}}